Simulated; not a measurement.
{"formula": "Rb2Ga(IO3)6", "space_group": "R-3", "property": "magnetic ground state among collinear orders", "method": {"name": "r²SCAN", "program": "dft", "known_error": "On oxides and halides that come out as metals without a U in our tests, it told rightly whether a magnet has a net moment or is an antiferromagnet in 25 of 44, and gave moments to 32 of 38 that have no magnetic order. Its competing phases and elements may have used any of our builds. Put on one zero, their energies agreed within 0.13 meV per atom in nine of ten, but about one magnetic run in fifty ended in another state."}, "notes": ["The moments are spins alone, and a site's is that within a sphere whose radius is about 0.4 of its atom's shortest bond.", "A label such as O1 counts that element's sites, in the structure's order.", "The values with spin–orbit coupling rest on a further run, with no atom moved and the spins started along c. All the others leave it out.", "Without a U, r²SCAN can turn an insulating oxide or halide with moments into a metal.", "r²SCAN can give a metal moments that are too large, or that the real one lacks, and can choose the wrong order."], "caution": "Some of these results are doubtful; see the notes after them.", "values": {"magnetic_order": "ferromagnetic", "kind_of_order_is_decided_in_this_method": false, "net_moment_μB_per_formula_unit": 0.83, "magnetisation_T": 0.023, "site_moments_μB": {"O1": 0.05, "O2": 0.03}, "spin_polarisation_at_fermi_level_percent": -29, "with_spin_orbit": {"net_spin_moment_μB_per_formula_unit": 0.85}, "without_it_on_the_same_k_points": {"net_spin_moment_μB_per_formula_unit": 0.85}, "list_of_orders": [{"order": "parallel spins", "energy_meV_per_magnetic_atom": 0}, {"order": "no moments", "energy_meV_per_magnetic_atom": 0.6}]}, "structure": {"cell": {"a": 11.447, "c": 11.304}, "sites": [["Rb", "6c", 0, 0, 0.3337], ["Ga", "3a", 0, 0, 0], ["I", "18f", 0.0247, 0.4101, 0.7753], ["O", "18f", 0.0403, 0.5685, 0.3655], ["O", "18f", 0.0642, 0.541, 0.123], ["O", "18f", 0.0653, 0.1548, 0.1085]], "relaxed_in": "r²SCAN", "starting_structure": "a guess, made by putting other elements into another crystal's structure, and relaxing or resizing it with learned potentials"}, "ground_state": {"method": "r²SCAN", "program": "dft", "energy_above_hull_meV_per_atom": 17}, "notes_on_the_results": {"notes": ["By their coarse meshes of k-points, the list's energies can be several meV off.", "The polarisation is averaged over about 0.1 eV, and is negative since it favours the minority spin.", "The magnetic order is undecided, since no order with opposed spins was tried. The values are for parallel spins.", "This is the lowest state found from two collinear starts. The list's distances and energies, per magnetic atom, are from rougher runs with fewer k-points, on the structure relaxed from parallel spins. With the full k-points, and relaxed only where that promised a gain, the best other state lies 0.6 meV per magnetic atom higher. The atoms that count as magnetic here are 2/3 of the O.", "The ground state's Fermi level lies about 0.1 eV below a gap of about 3.7 eV, with 1 hole between them for every 27 atoms. A functional without exact exchange, or a high symmetry, can spread out a carrier that the real crystal traps. The majority spin has a gap of 3.86 eV, with the Fermi level within 0.05 eV of its lower edge."]}}